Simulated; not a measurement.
{"series": "Competing phases: perovskite ATiO₃ with 1 Y for A and 1 Al for Ti in 8 formula units, with its cations in a quasi-random order, stress-free", "what_changes": "A", "about": "These values are gathered from the members' own records, and the series may have further members that aren't given here. A pair of members is compared in the methods that have both. The methods disagree on it if two put it in opposite orders, each by more than any stated margin, and it's otherwise too close to tell if one is within that margin. Signs are counted likewise. A percentage is null where the mean size is within the margin. Agreement between methods doesn't show that they're right.", "quantities": [{"quantity": "its energy over the compounds into which it could split, in meV per formula unit", "methods_and_checks": ["DFT in VASP at 0 K, in small ordered cells, from structures that the learned potential PET-MAD proposed. Each functional has its own relaxations, but for HSE06, which is on the r²SCAN+rVV10 structures. For such cells it has no check against measurements. A doped cell is one arrangement in one shape of cell, either of which can decide the sign of a change."], "members": [{"member": "Ba", "r²SCAN+rVV10": 199.6, "PBEsol": 177.8, "LDA": 180.3, "HSE06": 197.0}, {"member": "Ca", "r²SCAN+rVV10": 24.7, "PBEsol": 20.0, "LDA": 18.9, "HSE06": 23.5}, {"member": "Sr", "r²SCAN+rVV10": 104.5, "PBEsol": 92.1, "LDA": 88.6, "HSE06": 108.5}], "agreement": {"margin": 1.5, "all methods": {"on_each_member's_sign": {"agree": 3, "disagree": 0}, "on_each_pair's_order": {"agree": 3, "disagree": 0}}, "PBEsol against r²SCAN+rVV10": {"on_each_member's_sign": {"agree": 3, "disagree": 0}, "on_each_pair's_order": {"agree": 3, "disagree": 0}, "mean_difference": -13.0, "mean_absolute_difference_as_percent_of_the_mean_size": 11.8, "mean_absolute_difference_in_changes_between_members_as_percent_of_their_mean_size": 9.8}, "LDA against r²SCAN+rVV10": {"on_each_member's_sign": {"agree": 3, "disagree": 0}, "on_each_pair's_order": {"agree": 3, "disagree": 0}, "mean_difference": -13.7, "mean_absolute_difference_as_percent_of_the_mean_size": 12.5, "mean_absolute_difference_in_changes_between_members_as_percent_of_their_mean_size": 7.7}, "HSE06 against r²SCAN+rVV10": {"on_each_member's_sign": {"agree": 3, "disagree": 0}, "on_each_pair's_order": {"agree": 3, "disagree": 0}, "mean_difference": 0.0667, "mean_absolute_difference_as_percent_of_the_mean_size": 2.4, "mean_absolute_difference_in_changes_between_members_as_percent_of_their_mean_size": 3.8}}}]}